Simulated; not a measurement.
{"material": "P-4m2 InGaAs₂(100) [zincblende (110)] on R-3 Ba₂BiSbO₆(11-20)", "family": "junctions of semiconductors and insulators", "design": {"substrate": "Ba2BiSbO6", "film": "InGaAs2", "fit": 1}, "method": "One abrupt interface between two stoichiometric slabs in vacuum, at 0 K, with the film strained to the substrate. Indices are on the axes of each space group's standard setting. Each crystal was relaxed beforehand in r²SCAN+rVV10 in VASP. The learned potential PET-MAD ranked its faces and endings, and with D3 chose the arrangement, and but for magnetic metals and some other magnets set the film's thinning and inner displacements and each slab's far face, which DFT holds as they are. r²SCAN+rVV10 in our DFT code (PAW, 480 eV, dipole correction) relaxed up to 6 Å on each side of the interface, and the same atoms of each slab alone, for up to three pairs of endings. The values are those of the pair with the highest work of separation less the cost of its two cuts, which is the potential's less what the bare slabs gain in DFT. Band edges are those of the unstrained bulk crystals in HSE06, plus any spin–orbit shift from r²SCAN in VASP, lined up by the atoms' potentials in each slab's middle, and followed to the interface along any field there.", "check_against_measurements": {"summary": "The valence offsets were compared with published measurements on 103 pairs, whatever face was measured, and the conduction offsets on 40, many of them derived from measured gaps. They were 0.91 and 0.93 eV off (root mean square). Half of the valence offsets were within 0.38 eV, but 19 missed by over 1 eV, and the worst by 3.9 eV. Sorted afterwards, those with a face that is said to be made neutral by a partly filled plane, or with a warning of a field, did no better than predicting no change, and those with a gap of over 6 eV were about 1.2 eV off. The work and the dipole are unchecked. About a fifth of the library was added after this comparison: most of its magnets, ordered alloys and semimetals, every crystal of over 24 atoms, and those with Pr, Nd or a noble gas.", "properties": {"valence offset": {"bar": "missed, with a mean error in a change of 0.92 eV, against a bar of 0.35 and 1.76 for predicting no change", "least_change_taken_as_resolved": "0.95 eV"}, "conduction offset": {"bar": "missed, with a mean error in a change of 0.70 eV, against a bar of 0.35 and 1.42 for predicting no change", "least_change_taken_as_resolved": "0.95 eV"}}}, "warnings": ["Under this face, InGaAs₂'s ordered cell has planes with unlike shares of In and Ga, where a random alloy's are alike. So its bare levels and the values belong to this ordering and ending, and needn't be the alloy's.", "InGaAs₂ is a small ordered cell, which stands for a crystal whose mixed atoms are usually disordered. Its gap and band edges may differ from a random one's by a few tenths of an eV.", "Nothing tests how far the two crystals would react in time, or whether this interface could be grown. Other faces, endings or oxygen contents can give very different values."], "caution": "Some of these results are doubtful; see the notes after them.", "substrate": {"formula": "Ba2BiSbO6", "space_group": "R-3", "lattice_lengths_A": [6.066, 6.066, 14.669], "face": "(11-20)", "cells_in_the_ending": 1, "outer_planes_before_relaxing": "O₂, Ba₂BiSbO at 1.4 Å, O at 1.8 Å, O₃ at 2.9 Å (the cut goes through a plane of O₄, and leaves it partly filled, with O₂)", "on_the_relaxed_bare_face": "each element's outermost atom lies at a depth of 0.0 Å for O, 0.9 Å for Bi, 1.0 Å for Ba and 1.3 Å for Sb", "hse06_gap_eV": 2.7, "r2scan_rvv10_gap_without_spin_orbit_coupling_eV": 2.34, "spin_orbit_coupling_included": true, "bare_ionisation_energy_eV": 5.67, "bare_electron_affinity_eV": 2.96}, "film": {"formula": "InGaAs2", "space_group": "P-4m2", "lattice_lengths_A": [4.129, 4.129, 5.929], "face": "(100)", "cells_in_the_ending": 1, "outer_planes_before_relaxing": "InAs, GaAs at 2.1 Å", "on_the_relaxed_bare_face": "each element's outermost atom lies at a depth of 0.0 Å for As, 0.6 Å for In and 2.2 Å for Ga", "note": "The lattice lengths are the unstrained crystal's, and the bare levels the strained film's.", "hse06_gap_eV": 0.56, "r2scan_rvv10_gap_without_spin_orbit_coupling_eV": 0.33, "spin_orbit_coupling_included": true, "bare_ionisation_energy_eV": 5.01, "bare_electron_affinity_eV": 4.46}, "fit": "2 cells of InGaAs₂(100) on 1 of Ba₂BiSbO₆(11-20), with [001] along [1-10-1], in 51.4 Å² and 108 atoms; the film is strained by +3.6% and +1.3% in the plane and −1.2% along its normal", "values": {"valence_offset_eV": 1.18, "conduction_offset_eV": -0.96, "work_of_separation_J_per_m2": 0.78, "shortest_distance_across_A": 1.79, "interface_dipole_eV": 0.53, "alignment": "straddling (type I), with the lower conduction edge in InGaAs₂ and the higher valence edge in InGaAs₂"}, "standard_errors": {"work_of_separation_J_per_m2": 0.03, "valence_offset_eV": 0.05, "conduction_offset_eV": 0.05}, "definitions": {"valence_offset_eV": "The film's valence edge less the substrate's.", "conduction_offset_eV": "The film's conduction edge less the substrate's.", "work_of_separation_J_per_m2": "The energy to part the interface into two relaxed slabs, with the film still strained.", "shortest_distance_across_A": "The shortest distance between an atom of the substrate and one of the film.", "interface_dipole_eV": "How far joining raises the film's levels against the substrate's, from where a common vacuum level puts them.", "standard_errors": "Rough allowances for tied endings, a field in a slab, charge in r²SCAN's bands or a semimetal's gap on the k-mesh. They aren't statistical, and leave out the method's own error."}, "search": ["the learned potential PET-MAD, with D3's dispersion, relaxed 64 placings of 4 pairs of endings, and has a work of separation of 0.81 J/m² for this one", "Ba₂BiSbO₆ ends, before relaxing and in one cell of its face, in O₂, Ba₂BiSbO at 1.4 Å, O at 1.8 Å, O₃ at 2.9 Å (the cut goes through a plane of O₄, and leaves it partly filled, with O₂)", "InGaAs₂ ends, before relaxing and in one cell of its face, in InAs, GaAs at 2.1 Å", "InGaAs₂'s indices are on its ordered cell's axes, and its (100) is the (110) face of its parent zincblende"], "other_endings": ["in the same DFT with Ba₂BiSbO₆ ending in O₂, Ba₂BiSbO at 1.7 Å, O at 2.1 Å (the cut goes through a plane of O₃, and leaves it partly filled, with O₂), which ranks 0.00 J/m² behind: valence offset +1.28 eV, conduction offset −0.86 eV, dipole +0.53 eV and work of separation 0.85 J/m², with a bare ionisation energy of 5.76 eV for Ba₂BiSbO₆ and As–O nearest across (its joined cell's furthest atom, of O, moved 1.03 Å; less sure, for the start of a reaction or of mixing)", "in the same DFT with InGaAs₂ ending in GaAs, InAs at 2.1 Å, which ranks 0.11 J/m² behind: valence offset +1.00 eV, conduction offset −1.14 eV, dipole +0.57 eV and work of separation 0.67 J/m², with a bare ionisation energy of 5.23 eV for InGaAs₂ and Ga–O nearest across (its joined cell's furthest atom, of Ga, moved 0.78 Å)", "another pair of endings ties with the first, in this ranking or in the potential's alone, so its values could have come first"], "bonding": "shortest distance across 1.79 Å (As–O, the film's atom first); contacts within 1.17 times their covalent radii and 0.7 Å of both atoms' shortest: As–O 1.9 per nm² at 1.79 Å, In–O 3.9 per nm² at 2.12–2.14 Å, As–Ba 3.9 per nm² at 3.59–3.88 Å", "structure": {"cell_A": [[6.014, 0.0, 0.0], [-0.103, 8.542, 0.0], [0.0, 0.0, 56.0]], "symbols": "O O O Ba Ba Bi Sb O O O O O O Ba Ba Bi Sb O O O O O O Ba Ba Bi Sb O O O O O O Ba Ba Bi Sb O O O O O O Ba Ba Bi Sb O O O O O O Ba Ba Bi Sb O O O Ga As In As Ga As In As Ga As In As Ga As In As Ga As In As Ga As In As Ga As In As Ga As In As Ga As In As Ga As In As Ga As In As Ga As In As", "substrate_atoms": 60, "positions_from_the_learned_potential_A": [[0.68, 4.3, 7.11], [4.24, 8.51, 7.15], [2.74, 2.01, 8.29], [5.66, 2.16, 8.08], [5.61, 6.39, 8.16], [2.51, 4.29, 7.98], [2.9, 0.02, 8.38], [2.64, 6.57, 8.44], [1.03, 0.05, 8.96], [4.7, 4.13, 9.69], [3.91, 0.08, 10.05], [1.59, 4.22, 9.97], [5.94, 6.3, 10.97], [2.89, 6.33, 11.22], [2.98, 2.3, 11.2], [5.97, 0.0, 11.21], [5.95, 4.3, 11.17], [0.01, 2.33, 11.43], [4.42, 4.46, 12.44], [1.65, 8.32, 12.69], [1.21, 4.49, 12.73], [4.45, 8.35, 12.98], [3.0, 1.98, 13.94], [5.98, 2.13, 14.23], [-0.07, 6.41, 14.23], [2.96, 4.27, 14.23], [3.01, 0.0, 14.23], [2.91, 6.56, 14.52], [1.46, 0.19, 15.48], [4.71, 4.05, 15.72], [4.26, 0.22, 15.77], [1.5, 4.08, 16.01], [-0.06, 6.25, 16.97], [2.92, 6.4, 17.26], [2.99, 2.14, 17.26], [6.01, 0.0, 17.26], [5.96, 4.27, 17.26], [5.97, 2.29, 17.55], [4.42, 4.46, 18.51], [1.65, 8.32, 18.76], [1.21, 4.49, 18.8], [4.45, 8.35, 19.04], [2.87, 1.98, 19.97], [5.98, 2.07, 20.28], [-0.07, 6.44, 20.17], [2.95, 4.24, 20.29], [2.99, 0.0, 20.31], [2.88, 6.56, 20.55], [1.4, 0.14, 21.61], [4.72, 3.7, 21.99], [4.19, 0.29, 21.82], [1.54, 4.06, 22.08], [5.61, 6.25, 22.69], [2.98, 6.34, 23.28], [3.05, 2.14, 23.46], [-0.05, 8.44, 23.38], [0.0, 4.37, 23.33], [0.5, 2.06, 24.14], [3.68, 4.34, 24.83], [1.3, 7.51, 24.77], [2.77, 0.09, 48.15], [1.61, 6.48, 48.89], [0.09, 6.5, 46.7], [4.6, 0.09, 46.53], [3.15, 0.09, 44.51], [1.7, 6.49, 44.56], [0.07, 6.5, 42.49], [4.58, 0.09, 42.49], [3.16, 0.11, 40.45], [1.73, 6.51, 40.45], [0.07, 6.5, 38.41], [4.58, 0.09, 38.41], [3.16, 0.11, 36.37], [1.73, 6.51, 36.37], [0.07, 6.5, 34.33], [4.58, 0.09, 34.33], [3.16, 0.11, 32.29], [1.73, 6.51, 32.29], [0.04, 6.52, 30.28], [4.59, 0.12, 30.26], [3.19, 0.11, 28.23], [1.76, 6.52, 28.29], [0.1, 6.76, 26.33], [4.36, 0.1, 26.11], [2.72, 4.36, 48.15], [1.66, 2.21, 48.89], [0.14, 2.23, 46.7], [4.55, 4.36, 46.53], [3.1, 4.36, 44.51], [1.75, 2.22, 44.56], [0.12, 2.23, 42.49], [4.53, 4.36, 42.49], [3.11, 4.38, 40.45], [1.78, 2.24, 40.45], [0.12, 2.23, 38.41], [4.53, 4.36, 38.41], [3.11, 4.38, 36.37], [1.78, 2.24, 36.37], [0.12, 2.23, 34.33], [4.53, 4.36, 34.33], [3.11, 4.38, 32.29], [1.78, 2.24, 32.29], [0.15, 2.25, 30.22], [4.53, 4.36, 30.26], [3.1, 4.39, 28.24], [1.8, 2.23, 28.14], [0.02, 2.12, 26.2], [4.65, 4.43, 26.31]], "relaxed_positions_A": [[0.68, 4.3, 7.11], [4.24, 8.51, 7.15], [2.74, 2.01, 8.29], [5.66, 2.16, 8.08], [5.61, 6.39, 8.16], [2.51, 4.29, 7.98], [2.9, 0.02, 8.38], [2.64, 6.57, 8.44], [1.03, 0.05, 8.96], [4.7, 4.13, 9.69], [3.91, 0.08, 10.05], [1.59, 4.22, 9.97], [5.94, 6.3, 10.97], [2.89, 6.33, 11.22], [2.98, 2.3, 11.2], [5.97, 0.0, 11.21], [5.95, 4.3, 11.17], [0.01, 2.33, 11.43], [4.42, 4.46, 12.44], [1.65, 8.32, 12.69], [1.21, 4.49, 12.73], [4.45, 8.35, 12.98], [3.0, 1.98, 13.94], [5.98, 2.13, 14.23], [-0.07, 6.41, 14.23], [2.96, 4.27, 14.23], [3.01, 0.0, 14.23], [2.91, 6.56, 14.52], [1.46, 0.19, 15.48], [4.71, 4.05, 15.72], [4.26, 0.22, 15.77], [1.5, 4.08, 16.01], [-0.06, 6.25, 16.97], [2.92, 6.4, 17.26], [2.99, 2.14, 17.26], [6.01, 0.0, 17.26], [5.96, 4.27, 17.26], [5.97, 2.29, 17.55], [4.42, 4.46, 18.51], [1.65, 8.32, 18.76], [1.21, 4.49, 18.8], [4.45, 8.35, 19.04], [2.86, 1.98, 19.96], [5.97, 2.06, 20.3], [-0.07, 6.44, 20.18], [2.94, 4.22, 20.3], [2.98, -0.0, 20.31], [2.86, 6.56, 20.54], [1.4, 0.15, 21.63], [4.7, 3.69, 21.99], [4.2, 0.29, 21.79], [1.53, 4.05, 22.04], [5.64, 6.23, 22.7], [2.98, 6.35, 23.27], [3.05, 2.13, 23.48], [-0.04, 8.45, 23.4], [-0.01, 4.35, 23.31], [0.54, 2.02, 24.13], [3.72, 4.36, 24.81], [1.33, 7.54, 24.75], [2.8, 0.1, 48.16], [1.63, 6.5, 48.9], [0.12, 6.52, 46.71], [4.63, 0.1, 46.54], [3.18, 0.11, 44.52], [1.73, 6.51, 44.57], [0.1, 6.52, 42.5], [4.61, 0.1, 42.5], [3.19, 0.12, 40.46], [1.75, 6.52, 40.46], [0.1, 6.52, 38.42], [4.61, 0.1, 38.42], [3.19, 0.12, 36.38], [1.75, 6.52, 36.38], [0.1, 6.52, 34.34], [4.61, 0.1, 34.34], [3.19, 0.12, 32.3], [1.75, 6.52, 32.3], [0.06, 6.53, 30.28], [4.62, 0.14, 30.28], [3.21, 0.11, 28.26], [1.79, 6.52, 28.3], [0.14, 6.79, 26.33], [4.38, 0.1, 26.13], [2.74, 4.37, 48.16], [1.69, 2.23, 48.9], [0.17, 2.25, 46.71], [4.58, 4.37, 46.54], [3.12, 4.38, 44.52], [1.78, 2.24, 44.57], [0.15, 2.25, 42.5], [4.56, 4.37, 42.5], [3.14, 4.39, 40.46], [1.8, 2.25, 40.46], [0.15, 2.25, 38.42], [4.56, 4.37, 38.42], [3.14, 4.39, 36.38], [1.8, 2.25, 36.38], [0.15, 2.25, 34.34], [4.56, 4.37, 34.34], [3.14, 4.39, 32.3], [1.8, 2.25, 32.3], [0.19, 2.27, 30.21], [4.56, 4.37, 30.26], [3.13, 4.4, 28.23], [1.83, 2.24, 28.13], [0.03, 2.14, 26.21], [4.69, 4.46, 26.31]], "largest_force_eV_per_A": 0.054}, "notes_on_the_results": {"known_limit": "Ba₂BiSbO₆'s gap here, which adds spin–orbit shifts from r²SCAN in VASP to HSE06's edges at a set of k-points, is probably wider than HSE06's own. ", "warnings": ["Ba₂BiSbO₆'s bare levels, and so the dipole, are those of its partly filled plane, and may be far from a real surface's. So may the line-up, where the crystals hardly bond.", "The crystals have begun to react or mix, and the values include that. These atoms have lost at least half of their shortest bonds to their own crystal, and are bonded to the other: 1 O of Ba₂BiSbO₆ (from Sb to As)."]}, "run_times": ["structure search with the learned potential PET-MAD and D3 (108 atoms): 387 s on 16 vCPUs (AMD EPYC).", "r²SCAN+rVV10 potentials and edges of a bulk crystal in our DFT code, 2 runs (4 to 10 atoms): 5 to 6 s each on 16 vCPUs (AMD EPYC).", "HSE06 band edges of a bulk crystal in our DFT code, 2 runs (4 to 10 atoms): 7 to 11 s each on 16 vCPUs (AMD EPYC, Intel Xeon).", "r²SCAN+rVV10 relaxation of a slab in our DFT code, 7 runs (48 to 108 atoms): 28 to 423 s each on 16 vCPUs (AMD EPYC).", "r²SCAN+rVV10 single point of a slab in our DFT code, 7 runs (48 to 108 atoms): 43 to 330 s each on 16 vCPUs (AMD EPYC, Intel Xeon)."]}